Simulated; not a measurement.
{"material": "I4₁/amd MoB(001) on P-4m2 InGaP₂(112) [zincblende (110)]", "family": "metals on semiconductors and insulators", "design": {"substrate": "InGaP2", "film": "MoB", "fit": 1}, "method": "One abrupt interface between two stoichiometric slabs in vacuum, at 0 K, with the film strained to the substrate. Indices are on the axes of each space group's standard setting. Each crystal was relaxed beforehand in r²SCAN+rVV10 in VASP. The learned potential PET-MAD ranked its faces and endings, and with D3 chose the arrangement, and but for magnetic metals and some other magnets set the film's thinning and inner displacements and each slab's far face, which DFT holds as they are. r²SCAN+rVV10 in our DFT code (PAW, 480 eV, dipole correction) relaxed up to 6 Å on each side of the interface, and the same atoms of each slab alone, for up to three pairs of endings. The values are those of the pair with the highest work of separation less the cost of its two cuts, which is the potential's less what the bare slabs gain in DFT. Band edges are those of the unstrained bulk crystals in HSE06, plus any spin–orbit shift from r²SCAN in VASP, lined up by the atoms' potentials in each slab's middle, and followed to the interface along any field there.", "check_against_measurements": {"summary": "The barriers were compared with published measurements on 249 pairs, whatever face was measured and with a pair's two barriers related by its measured gap, and were 0.45 eV off for electrons and 0.53 for holes (root mean square), with the largest misses on wide gaps. Their differences between two substrates under one metal beat predicting none, though for electrons only narrowly without the gaps of over 5 eV, but those between two metals on one substrate didn't: they were 0.44 eV off against 0.38, though 70% of those measured at 0.2 eV or more had the right sign. The works were compared with those of 62 pairs, mostly from liquid drops on ceramics or glass and then raised by 28% (the median by which the solid metals' calculated surface energies exceed their liquids' measured surface tensions), and were 0.76 J/m² too high on average, most of all on nitrides, SiC and diamond, and their differences were worse than predicting none (1.04 against 0.54 J/m²). The dipole is unchecked. Where two metals' barriers were calculated to differ by 0.65 eV or more, the measured difference was typically a third of that, so a ranking of metals is the calculation's, and may not hold in real contacts. The 25 electron barriers that were calculated at 0.6 eV or less, with 1.5 eV or more for holes, were 0.5 eV too low on average. About a fifth of the library was added after this comparison: most of its magnets, ordered alloys and semimetals, every crystal of over 24 atoms, and those with Pr, Nd or a noble gas. Eleven electron barriers with those metals, seven of them Cr's, were then 0.77 eV off, or 0.43 without Cr on BN, which was 2.2 eV too low. Three more were stopped unfinished.", "properties": {"electron barrier": {"bar": "missed, with an error in a change of substrate of 0.63 eV, against a bar of 0.40 and 1.31 for predicting no change", "least_change_taken_as_resolved": "0.65 eV"}, "hole barrier": {"bar": "missed, with an error in a change of substrate of 0.80 eV, against a bar of 0.40 and 1.71 for predicting no change", "least_change_taken_as_resolved": "0.8 eV"}}, "failed": {"a barrier's change between two metals on one substrate": "an error of 0.44 eV, against a bar of 0.40 and 0.38 for predicting no change", "work of separation": "an error in a change of 1.04 J/m², against a bar of 0.45 and 0.54 for predicting no change"}}, "known_limit": "Against measurements of liquid metals on crystals with a gap, this method's works of separation did worse than predicting no change. They are those of ideal, clean faces, and can be many times the measured ones, above all on diamond, SiC and nitrides.", "warnings": ["InGaP₂ is a small ordered cell, which stands for a crystal whose mixed atoms are usually disordered. Its gap and band edges may differ from a random one's by a few tenths of an eV.", "Nothing tests how far the two crystals would react in time, or whether this interface could be grown. Other faces, endings or oxygen contents can give very different values."], "caution": "Some of these results are doubtful; see the notes after them.", "substrate": {"formula": "InGaP2", "space_group": "P-4m2", "lattice_lengths_A": [3.985, 3.985, 5.709], "face": "(112)", "cells_in_the_ending": 1, "outer_planes_before_relaxing": "InGaP₂, InGaP₂ at 2.1 Å", "on_the_relaxed_bare_face": "each element's outermost atom lies at a depth of 0.0 Å for P, 0.7 Å for In and 0.8 Å for Ga", "hse06_gap_eV": 1.78, "r2scan_rvv10_gap_without_spin_orbit_coupling_eV": 1.39, "spin_orbit_coupling_included": true, "bare_ionisation_energy_eV": 5.57, "bare_electron_affinity_eV": 3.79}, "film": {"formula": "MoB", "space_group": "I4_1/amd", "lattice_lengths_A": [3.115, 3.115, 16.951], "face": "(001)", "cells_in_the_ending": 1, "outer_planes_before_relaxing": "B, Mo at 0.7 Å, Mo at 2.5 Å", "on_the_relaxed_bare_face": "each element's outermost atom lies at a depth of 0.0 Å for B and 0.4 Å for Mo", "note": "The lattice lengths are the unstrained crystal's, and the bare levels the strained film's.", "bare_work_function_eV": 4.64}, "fit": "9 cells of MoB(001) on 2 of InGaP₂(112), with [310] along [20-1], in 90.4 Å² and 196 atoms; the film is strained by +4.9% and −1.3% in the plane and −1.2% along its normal", "values": {"electron_barrier_eV": 0.69, "hole_barrier_eV": 1.09, "work_of_separation_J_per_m2": 2.01, "shortest_distance_across_A": 1.94, "interface_dipole_eV": 0.16}, "standard_errors": {}, "definitions": {"electron_barrier_eV": "The substrate's conduction edge less the Fermi level.", "hole_barrier_eV": "The Fermi level less the substrate's valence edge.", "work_of_separation_J_per_m2": "The energy to part the interface into two relaxed slabs, with the film still strained.", "shortest_distance_across_A": "The shortest distance between an atom of the substrate and one of the film.", "interface_dipole_eV": "How far joining raises the film's levels against the substrate's, from where a common vacuum level puts them."}, "search": ["the learned potential PET-MAD, with D3's dispersion, relaxed 32 placings, and has a work of separation of 2.08 J/m² for this one", "InGaP₂ ends, before relaxing and in one cell of its face, in InGaP₂, InGaP₂ at 2.1 Å", "MoB ends, before relaxing and in one cell of its face, in B, Mo at 0.7 Å, Mo at 2.5 Å", "InGaP₂'s indices are on its ordered cell's axes, and its (112) is the (110) face of its parent zincblende"], "other_endings": [], "bonding": "shortest distance across 1.94 Å (B–P, the film's atom first); contacts within 1.17 times their covalent radii and 0.7 Å of both atoms' shortest: B–P 8.8 per nm² at 1.94–2.10 Å, B–Ga 3.3 per nm² at 2.16–2.31 Å, B–In 3.3 per nm² at 2.34–2.54 Å, Mo–P 8.8 per nm² at 2.42–2.55 Å, Mo–Ga 3.3 per nm² at 2.55–2.77 Å, Mo–In 4.4 per nm² at 2.79–3.00 Å", "structure": {"cell_A": [[5.635, 8.022, 0.0], [-5.635, 8.022, 0.0], [0.0, 0.0, 48.0]], "symbols": "P In Ga P P In Ga P P In Ga P P In Ga P P In Ga P P In Ga P P In Ga P P In Ga P P In Ga P P In Ga P P In Ga P P In Ga P P In Ga P P In Ga P P In Ga P P In Ga P P In Ga P P In Ga P P In Ga P P In Ga P P In Ga P P In Ga P B Mo Mo B B Mo Mo B B Mo Mo B B Mo Mo B B Mo Mo B B Mo Mo B B Mo Mo B B Mo Mo B B Mo Mo B B Mo Mo B B Mo Mo B B Mo Mo B B Mo Mo B B Mo Mo B B Mo Mo B B Mo Mo B B Mo Mo B B Mo Mo B B Mo Mo B B Mo Mo B B Mo Mo B B Mo Mo B B Mo Mo B B Mo Mo B B Mo Mo B B Mo Mo B B Mo Mo B", "substrate_atoms": 88, "positions_from_the_learned_potential_A": [[-1.46, 9.68, 7.45], [-0.38, 3.82, 8.12], [-0.4, 7.75, 8.18], [3.95, 5.89, 7.61], [1.4, 7.71, 9.67], [-2.82, 9.8, 9.63], [2.81, 5.79, 9.71], [1.41, 3.87, 9.85], [-1.42, 13.75, 11.65], [-0.02, 7.84, 11.78], [-0.02, 3.8, 11.77], [-1.45, 9.91, 11.8], [1.41, 3.74, 13.67], [2.82, 5.83, 13.75], [-2.82, 9.84, 13.75], [1.41, 7.92, 13.84], [-1.41, 9.78, 15.67], [-0.0, 3.85, 15.76], [-0.0, 7.86, 15.76], [-1.41, 13.97, 15.84], [1.41, 7.8, 17.68], [-2.82, 9.9, 17.76], [2.82, 5.89, 17.76], [1.41, 3.97, 17.85], [-1.41, 13.85, 19.68], [0.0, 7.92, 19.77], [-0.0, 3.91, 19.77], [-1.41, 10.01, 19.85], [1.41, 3.85, 21.69], [2.82, 5.94, 21.78], [-2.82, 9.95, 21.78], [-4.23, 8.03, 21.86], [-1.46, 9.89, 23.77], [-0.0, 3.93, 23.76], [-0.07, 7.99, 23.68], [4.23, 6.04, 23.87], [1.41, 7.86, 25.49], [-2.85, 9.98, 25.92], [2.91, 6.04, 25.89], [1.34, 4.05, 25.87], [2.45, 5.41, 28.32], [-0.57, 15.02, 27.53], [0.22, 3.45, 27.89], [-1.4, 10.53, 28.14], [4.18, 9.68, 7.45], [-0.38, 11.84, 8.12], [5.23, 7.75, 8.18], [-1.68, 5.89, 7.61], [-4.23, 7.71, 9.67], [2.82, 9.8, 9.63], [-2.83, 5.79, 9.71], [1.41, 11.9, 9.85], [-1.42, 5.73, 11.65], [-0.02, 15.86, 11.78], [-0.02, 11.82, 11.77], [4.18, 9.91, 11.8], [1.41, 11.76, 13.67], [-2.82, 5.83, 13.75], [2.82, 9.84, 13.75], [-4.23, 7.92, 13.84], [4.23, 9.78, 15.67], [0.0, 11.88, 15.76], [-0.0, 15.89, 15.76], [-1.41, 5.95, 15.84], [-4.23, 7.8, 17.68], [2.82, 9.9, 17.76], [-2.82, 5.89, 17.76], [1.41, 11.99, 17.85], [-1.41, 5.83, 19.68], [-0.0, 15.94, 19.77], [-0.0, 11.93, 19.77], [4.23, 10.01, 19.85], [1.41, 11.87, 21.69], [-2.82, 5.94, 21.78], [2.82, 9.95, 21.78], [1.41, 8.03, 21.86], [4.28, 9.84, 23.66], [-0.02, 11.97, 23.77], [0.06, 15.95, 23.79], [-1.39, 6.06, 23.87], [-4.36, 7.91, 25.83], [2.87, 9.94, 25.7], [-2.81, 6.14, 25.74], [1.6, 12.14, 25.74], [-2.0, 6.22, 28.13], [0.4, 8.03, 27.69], [0.99, 12.52, 27.9], [3.11, 9.74, 28.23], [-0.07, 11.54, 40.55], [2.12, 11.1, 40.23], [-0.07, 11.54, 38.34], [2.12, 11.09, 37.74], [1.18, 12.43, 36.64], [-2.26, 3.96, 35.97], [1.19, 12.43, 34.2], [-2.26, 3.96, 33.49], [0.24, 13.76, 32.5], [-3.21, 5.32, 31.8], [0.24, 13.79, 30.0], [-3.18, 5.32, 29.42], [-3.2, 5.3, 40.55], [-1.01, 4.86, 40.23], [-3.2, 5.3, 38.34], [-1.01, 4.85, 37.74], [-1.95, 6.19, 36.64], [0.24, 5.75, 35.97], [-1.95, 6.18, 34.2], [0.23, 5.74, 33.51], [-2.9, 7.53, 32.49], [-0.73, 7.08, 31.83], [-2.93, 7.55, 30.04], [-0.76, 7.04, 29.48], [-0.7, 7.09, 40.55], [1.49, 6.64, 40.23], [-0.7, 7.08, 38.34], [1.49, 6.63, 37.74], [0.55, 7.97, 36.64], [2.75, 7.53, 35.97], [0.55, 7.98, 34.2], [2.74, 7.54, 33.53], [-0.38, 9.31, 32.48], [1.82, 8.89, 31.83], [-0.39, 9.27, 30.03], [1.86, 8.9, 29.51], [1.81, 8.87, 40.55], [4.0, 8.42, 40.23], [1.81, 8.86, 38.34], [4.0, 8.42, 37.74], [3.06, 9.76, 36.64], [-0.39, 1.29, 35.97], [3.06, 9.77, 34.2], [-0.39, 1.29, 33.53], [2.12, 11.11, 32.45], [-1.31, 2.61, 31.8], [2.08, 11.15, 30.0], [-1.31, 2.63, 29.41], [-1.32, 2.63, 40.55], [0.87, 2.18, 40.23], [-1.32, 2.62, 38.34], [0.87, 2.18, 37.74], [-0.07, 3.52, 36.64], [2.12, 3.07, 35.97], [-0.08, 3.52, 34.2], [2.12, 3.07, 33.53], [-1.01, 4.84, 32.45], [1.18, 4.4, 31.83], [-0.99, 4.83, 29.98], [1.22, 4.46, 29.53], [1.18, 4.41, 40.55], [-2.26, 11.99, 40.23], [1.18, 4.4, 38.34], [-2.26, 11.98, 37.74], [2.43, 5.3, 36.64], [-1.01, 12.88, 35.97], [2.42, 5.3, 34.21], [-1.01, 12.87, 33.53], [1.48, 6.65, 32.48], [3.68, 6.18, 31.87], [1.46, 6.72, 30.08], [3.66, 6.19, 29.62], [3.68, 6.2, 40.55], [0.24, 13.77, 40.23], [3.68, 6.19, 38.34], [0.24, 13.76, 37.74], [4.93, 7.08, 36.64], [-4.14, 6.64, 35.97], [4.93, 7.08, 34.22], [-4.14, 6.63, 33.54], [4.0, 8.41, 32.49], [-5.08, 7.96, 31.87], [4.08, 8.37, 30.03], [-5.05, 7.99, 29.6], [-5.08, 7.98, 40.55], [-2.89, 7.53, 40.23], [-5.08, 7.97, 38.34], [-2.89, 7.52, 37.74], [-3.83, 8.86, 36.64], [-1.64, 8.42, 35.97], [-3.83, 8.87, 34.22], [-1.64, 8.42, 33.53], [0.87, 2.18, 32.48], [-2.57, 9.76, 31.84], [0.89, 2.16, 30.02], [-2.59, 9.73, 29.51], [-2.58, 9.76, 40.55], [-0.39, 9.31, 40.23], [-2.58, 9.75, 38.34], [-0.39, 9.31, 37.74], [-1.33, 10.65, 36.64], [0.87, 10.2, 35.97], [-1.32, 10.64, 34.2], [0.87, 10.21, 33.51], [-2.26, 11.98, 32.49], [-0.08, 11.55, 31.81], [-2.24, 11.94, 30.05], [-0.1, 11.47, 29.44]], "relaxed_positions_A": [[-1.46, 9.68, 7.45], [-0.38, 3.82, 8.12], [-0.4, 7.75, 8.18], [3.95, 5.89, 7.61], [1.4, 7.71, 9.67], [-2.82, 9.8, 9.63], [2.81, 5.79, 9.71], [1.41, 3.87, 9.85], [-1.42, 13.75, 11.65], [-0.02, 7.84, 11.78], [-0.02, 3.8, 11.77], [-1.45, 9.91, 11.8], [1.41, 3.74, 13.67], [2.82, 5.83, 13.75], [-2.82, 9.84, 13.75], [1.41, 7.92, 13.84], [-1.41, 9.78, 15.67], [0.0, 3.85, 15.76], [0.0, 7.86, 15.76], [-1.41, 13.97, 15.84], [1.41, 7.8, 17.68], [-2.82, 9.9, 17.76], [2.82, 5.89, 17.76], [1.41, 3.97, 17.85], [-1.41, 13.85, 19.68], [0.0, 7.92, 19.77], [0.0, 3.91, 19.77], [-1.41, 10.01, 19.85], [1.41, 3.85, 21.69], [2.82, 5.94, 21.78], [-2.82, 9.95, 21.78], [-4.23, 8.03, 21.86], [-1.48, 9.88, 23.77], [0.02, 3.92, 23.78], [-0.07, 7.99, 23.69], [4.24, 6.04, 23.84], [1.42, 7.89, 25.5], [-2.88, 9.97, 25.95], [2.99, 6.11, 25.9], [1.41, 4.11, 25.85], [2.41, 5.42, 28.34], [-0.57, 15.08, 27.54], [0.3, 3.36, 27.85], [-1.39, 10.51, 28.12], [4.18, 9.68, 7.45], [-0.38, 11.84, 8.12], [5.23, 7.75, 8.18], [-1.68, 5.89, 7.61], [-4.23, 7.71, 9.67], [2.82, 9.8, 9.63], [-2.83, 5.79, 9.71], [1.41, 11.9, 9.85], [-1.42, 5.73, 11.65], [-0.02, 15.86, 11.78], [-0.02, 11.82, 11.77], [4.18, 9.91, 11.8], [1.41, 11.76, 13.67], [-2.82, 5.83, 13.75], [2.82, 9.84, 13.75], [-4.23, 7.92, 13.84], [4.23, 9.78, 15.67], [0.0, 11.88, 15.76], [0.0, 15.89, 15.76], [-1.41, 5.95, 15.84], [-4.23, 7.8, 17.68], [2.82, 9.9, 17.76], [-2.82, 5.89, 17.76], [1.41, 11.99, 17.85], [-1.41, 5.83, 19.68], [0.0, 15.94, 19.77], [0.0, 11.93, 19.77], [4.23, 10.01, 19.85], [1.41, 11.87, 21.69], [-2.82, 5.94, 21.78], [2.82, 9.95, 21.78], [1.41, 8.03, 21.86], [4.28, 9.84, 23.66], [-0.04, 11.96, 23.77], [0.06, 15.95, 23.79], [-1.38, 6.05, 23.86], [-4.37, 7.9, 25.83], [2.86, 9.97, 25.7], [-2.81, 6.14, 25.73], [1.59, 12.15, 25.74], [-1.99, 6.22, 28.11], [0.41, 8.02, 27.71], [0.94, 12.52, 27.9], [3.1, 9.78, 28.25], [-0.08, 11.55, 40.6], [2.11, 11.1, 40.29], [-0.08, 11.54, 38.39], [2.11, 11.09, 37.79], [1.17, 12.43, 36.69], [-2.27, 3.97, 36.02], [1.17, 12.44, 34.25], [-2.27, 3.97, 33.54], [0.23, 13.77, 32.54], [-3.22, 5.32, 31.83], [0.23, 13.78, 30.02], [-3.2, 5.33, 29.44], [-3.21, 5.31, 40.6], [-1.02, 4.86, 40.29], [-3.21, 5.3, 38.39], [-1.02, 4.85, 37.79], [-1.96, 6.19, 36.69], [0.23, 5.75, 36.02], [-1.96, 6.18, 34.24], [0.23, 5.75, 33.55], [-2.91, 7.53, 32.55], [-0.73, 7.09, 31.86], [-2.92, 7.53, 30.08], [-0.76, 7.06, 29.49], [-0.71, 7.09, 40.6], [1.48, 6.64, 40.29], [-0.71, 7.08, 38.39], [1.48, 6.64, 37.79], [0.54, 7.98, 36.69], [2.73, 7.53, 36.02], [0.54, 7.98, 34.25], [2.73, 7.54, 33.55], [-0.39, 9.31, 32.55], [1.8, 8.91, 31.87], [-0.41, 9.29, 30.06], [1.83, 8.92, 29.53], [1.8, 8.87, 40.6], [3.99, 8.43, 40.29], [1.8, 8.87, 38.39], [3.99, 8.42, 37.79], [3.05, 9.76, 36.69], [-0.4, 1.29, 36.02], [3.06, 9.76, 34.25], [-0.4, 1.29, 33.56], [2.11, 11.11, 32.52], [-1.33, 2.62, 31.84], [2.07, 11.17, 30.03], [-1.33, 2.64, 29.49], [-1.34, 2.63, 40.6], [0.86, 2.19, 40.29], [-1.33, 2.63, 38.39], [0.86, 2.18, 37.79], [-0.08, 3.52, 36.69], [2.11, 3.07, 36.02], [-0.09, 3.51, 34.25], [2.1, 3.07, 33.56], [-1.02, 4.85, 32.53], [1.18, 4.4, 31.86], [-1.02, 4.87, 30.03], [1.2, 4.46, 29.56], [1.17, 4.42, 40.6], [-2.27, 11.99, 40.29], [1.17, 4.41, 38.39], [-2.28, 11.99, 37.79], [2.42, 5.3, 36.69], [-1.02, 12.88, 36.02], [2.42, 5.31, 34.26], [-1.02, 12.88, 33.57], [1.47, 6.66, 32.54], [3.67, 6.17, 31.89], [1.43, 6.73, 30.12], [3.64, 6.17, 29.64], [3.67, 6.2, 40.6], [0.23, 13.77, 40.29], [3.67, 6.19, 38.39], [0.23, 13.77, 37.79], [4.92, 7.09, 36.69], [-4.15, 6.64, 36.02], [4.93, 7.08, 34.26], [-4.15, 6.64, 33.57], [3.99, 8.41, 32.52], [-5.09, 7.97, 31.89], [4.06, 8.38, 30.04], [-5.05, 7.99, 29.6], [-5.09, 7.98, 40.6], [-2.9, 7.53, 40.29], [-5.09, 7.97, 38.39], [-2.9, 7.53, 37.79], [-3.84, 8.87, 36.69], [-1.65, 8.42, 36.02], [-3.85, 8.88, 34.26], [-1.65, 8.42, 33.57], [0.86, 2.18, 32.53], [-2.59, 9.75, 31.86], [0.86, 2.17, 30.03], [-2.62, 9.72, 29.47], [-2.59, 9.76, 40.6], [-0.4, 9.32, 40.29], [-2.59, 9.76, 38.39], [-0.4, 9.31, 37.79], [-1.34, 10.65, 36.69], [0.86, 10.21, 36.02], [-1.34, 10.65, 34.25], [0.86, 10.21, 33.56], [-2.28, 11.98, 32.54], [-0.08, 11.55, 31.86], [-2.24, 11.9, 30.09], [-0.12, 11.49, 29.48]], "largest_force_eV_per_A": 0.075}, "notes_on_the_results": {"warnings": ["The joined cell has rearranged, moving an atom of P in InGaP₂ by 2.0 Å, and another search could end elsewhere.", "The crystals have begun to react or mix, and the values include that. These atoms have lost at least half of their shortest bonds to their own crystal, and are bonded to the other: 1 P of InGaP₂ (from Ga to B)."]}, "run_times": ["structure search with the learned potential PET-MAD and D3 (196 atoms): 455 s on 16 vCPUs (AMD EPYC).", "r²SCAN+rVV10 potentials and edges of a bulk crystal in our DFT code (4 atoms): 5 s on 16 vCPUs (AMD EPYC).", "HSE06 band edges of a bulk crystal in our DFT code (4 atoms): 8 s on 16 vCPUs (AMD EPYC).", "r²SCAN+rVV10 relaxation of a slab in our DFT code, 3 runs (88 to 196 atoms): 58 to 323 s each on 16 vCPUs (AMD EPYC).", "r²SCAN+rVV10 single point of a slab in our DFT code (196 atoms): 302 s on 60 vCPUs (Intel Xeon).", "r²SCAN+rVV10 single point of a slab in our DFT code, 2 runs (88 to 108 atoms): 90 to 115 s each on 16 vCPUs (AMD EPYC)."]}